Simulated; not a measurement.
{"subject": "Segregation of N to the Σ5 (001) twist boundary of Rh (fcc)", "series": ["Guests at the Σ5 (001) twist boundary of Rh (fcc), in which the guest changes", "N at the grain boundaries of Rh (fcc), in which the boundary changes", "N at the Σ5 (001) twist boundary of fcc metals, in which the host changes"], "method": "Plane-wave PAW r²SCAN, at a cutoff of 510 eV, with no spin–orbit coupling, zero-point energy or entropy. The periodic cell has 150 sites and one guest for every 0.72 nm² of the boundary, 8.5 Å from its images. Its size is fixed, and its second boundary, whose atoms are held, is 13.6 Å away. The learned potential PET-MAD proposed forms at the boundary from 88 starts. r²SCAN relaxed 17 of those forms, mostly the likeliest to be lowest. The perfect crystal, in a cell of 108 sites, was searched likewise. The starts had the guest both on sites and in holes, and an atom that it replaces goes to the perfect crystal. One of the forms at the boundary came instead from our search for this guest's hops. The boundary has more symmetry than the whole cell, so some of the forms that were relaxed may be near copies. Only the lowest of any that match is listed. A guest beside a vacancy wasn't tried, and a large one may lie lower there. Relaxations ran to 0.015 eV/Å, looser than the program's default, on 5 k-points with a Gaussian smearing of 0.25 eV. Each energy is a single point on 27 k-points, at a smearing of 0.15 eV, with a search for lower electronic states, extrapolated to no smearing. In those the program solves a few k-points and interpolates to the rest, which isn't its default, and the search's trials take a coarser mesh. The other cells' meshes are about as dense. The other methods are such single points on r²SCAN's lowest structures, scaled to their own volume of Rh: PBEsol (480 eV, lengths × 0.9943) and RPBE (480 eV, lengths × 1.0142). Neighbours are an element's atoms up to 1.25 times as far as its nearest. A segregation energy is a form's energy less that of the guest's lowest form in the perfect crystal, so a negative one means that the boundary binds it. Whether the guest would dissolve or precipitate isn't tested.", "known_errors": "In our tests on 14 cases in metals, twice the area moved the lowest segregation energy by 0.04 eV on average (6% of the mean size, and at most 0.20 eV), and the change in the work of separation by 0.05 eV on average (5% of the mean size, and at most 0.39 eV). Harder searches on other potentials found a form over 0.05 eV lower, in the bulk or at the boundary, in none of 40 random cases, and on the faces in 1 of 40.", "lab_check": "This sort missed its lab check, of segregation energies in metals. Differences between guests' enthalpies in one metal were off by 0.43 eV, or 139% of their measured size. The median of three of our higher-energy boundaries stood for a polycrystal. Ours is the lowest site's energy at 0 K, while a measurement is made hot, and averages over many sites.", "clean_boundary": {"method": "r²SCAN", "crystal": "fcc", "sigma": 5, "disorientation_deg": 36.87, "energy_J_m2": 1.203, "excess_volume_A": 0.25, "work_of_separation_J_m2": 4.09, "roomiest_hole_radius_A": 2.0, "roomiest_hole_radius_in_the_bulk_A": 1.9, "repeat_in_coincidence_cells": 1, "found_by": "A search of 1,241 trials on interatomic potentials, ranked by the learned PET-MAD, varied the grains' slide, the boundary's number of atoms and its repeat, at the crystal's composition. r²SCAN relaxed the lowest candidates, and this is the lowest of those that ended soundly, or the simplest that ties with it. Another form lies within 3% of its energy."}, "in_the_perfect_crystal": [{"form": "interstitial", "r²SCAN": {"nearest_site_of_the_clean_cell_A": 1.9, "guest_to_neighbours_A": {"Rh": [2.0, 2.0, 2.0, 2.0, 2.0, 2.0]}, "guest_Voronoi_volume_A3": 8.0, "largest_move_of_the_host_A": 0.1, "guest_Bader_charge_e": -0.91}}, {"form": "interstitial", "r²SCAN": {"nearest_site_of_the_clean_cell_A": 1.64, "guest_to_neighbours_A": {"Rh": [1.86, 1.86, 1.86, 1.86]}, "guest_Voronoi_volume_A3": 9.7, "largest_move_of_the_host_A": 0.22, "guest_Bader_charge_e": -0.8, "above_the_lowest_eV": 0.11}}], "at_the_boundary": [{"form": "interstitial, on the plane", "r²SCAN": {"nearest_site_of_the_clean_cell_A": 1.77, "guest_to_neighbours_A": {"Rh": [1.89, 1.89, 1.89, 1.89]}, "guest_Voronoi_volume_A3": 10.7, "largest_move_of_the_host_A": 0.15, "guest_Bader_charge_e": -0.8, "segregation_energy_eV": -1.03}}, {"form": "interstitial, 0.5 Å from the plane", "r²SCAN": {"nearest_site_of_the_clean_cell_A": 1.89, "guest_to_neighbours_A": {"Rh": [1.95, 1.99, 1.99, 2.05, 2.12]}, "guest_Voronoi_volume_A3": 9.1, "largest_move_of_the_host_A": 0.13, "guest_Bader_charge_e": -0.87, "segregation_energy_eV": -0.83}}, {"form": "interstitial, 0.2 Å from the plane", "r²SCAN": {"nearest_site_of_the_clean_cell_A": 1.91, "guest_to_neighbours_A": {"Rh": [1.98, 1.99, 2.0, 2.02, 2.1]}, "guest_Voronoi_volume_A3": 9.1, "largest_move_of_the_host_A": 0.13, "guest_Bader_charge_e": -0.87, "segregation_energy_eV": -0.82}}], "lowest_form": {"segregation_energy_eV": {"r²SCAN": -1.03, "PBEsol": -0.96, "RPBE": -0.93}, "agreement": "The methods agree on the sign. In r²SCAN, PBEsol and RPBE the boundary binds the guest. They span 0.10 eV, or 10% of the largest."}, "cohesion": {"method": "The cell is parted at the weakest cut that was found for the clean boundary (others may be as weak) by 13 Å of vacuum, with a dipole correction, and relaxed. The change in the work of separation is the guest's energy on the faces less that in its lowest form at the boundary (Rice and Wang's measure), so a positive one strengthens it and a negative one embrittles it. This is ideal brittle parting, with no plasticity, and it matters only as far as the guest gathers there. r²SCAN relaxed 3 of the potential's forms on the faces.", "lab_check": "This sort passed its lab check, of the sign of a guest's effect on cohesion in metals. Most of those measurements are loose, and the size of the change is unchecked.", "with_the_guest_in_its_lowest_form_on_or_just_under_either_face": {"form": "added, 0.8 Å beyond the outermost plane of a face", "r²SCAN": {"guest_to_neighbours_A": {"Rh": [2.01, 2.01, 2.01, 2.01]}, "largest_move_of_the_host_A": 0.09, "guest_Bader_charge_e": -0.83, "change_in_work_function_eV": 0.09, "segregation_energy_eV": -2.36}, "change_in_work_of_separation_eV_per_guest": {"r²SCAN": -1.33, "PBEsol": -1.45, "RPBE": -1.24}, "at_this_coverage": {"r²SCAN": {"J_m2": -0.3, "percent_of_the_clean_work": -7.2}}, "agreement": "The methods agree on the sign. In r²SCAN, PBEsol and RPBE it lowers the work of separation of the boundary. They span 0.21 eV, or 14% of the largest."}, "with_the_guest_left_where_that_cut_finds_it": {"form": "added, 1.3 Å beyond the outermost plane of a face", "r²SCAN": {"guest_to_neighbours_A": {"Rh": [1.79, 1.79]}, "largest_move_of_the_host_A": 0.19, "guest_Bader_charge_e": -0.63, "change_in_work_function_eV": 0.18, "segregation_energy_eV": -1.74}, "change_in_work_of_separation_eV_per_guest": {"r²SCAN": -0.71, "PBEsol": -0.7, "RPBE": -0.79}, "at_this_coverage": {"r²SCAN": {"J_m2": -0.16, "percent_of_the_clean_work": -3.9}}, "agreement": "The methods agree on the sign. In r²SCAN, PBEsol and RPBE it lowers the work of this parting, which isn't the easiest. They span 0.09 eV, or 11% of the largest."}}, "structure": {"about": "The lowest form at the boundary, relaxed in r²SCAN, in Å, from the guest outwards. The boundary is normal to z.", "cell": [[6.009, 6.009, 0.0], [-6.009, 6.009, 0.0], [-1.795, 2.99, 29.013]], "atoms": "N 0.00 0.00 0.00; Rh 0.58 -1.36 -1.18; Rh -1.36 0.58 1.18; Rh 1.36 -0.59 1.18; Rh -0.59 1.36 -1.18; Rh 3.04 0.02 -0.93; Rh 0.02 3.04 0.93; Rh -3.05 -0.02 -0.93; Rh -0.02 -3.05 0.92; Rh 2.44 1.79 1.16; Rh 1.80 2.45 -1.15; Rh -1.81 -2.44 -1.16; Rh -2.45 -1.81 1.16; Rh 0.60 1.22 2.99; Rh 1.22 0.60 -2.99; Rh -1.23 -0.60 -2.99; Rh -0.60 -1.24 2.99; Rh 1.80 -3.61 -1.16; Rh -3.62 1.79 1.16; Rh 3.61 -1.81 1.16; Rh -1.81 3.62 -1.16; Rh 2.41 -1.80 -3.00; Rh -1.80 2.41 3.00; Rh -2.42 1.80 -3.00; Rh 1.80 -2.42 3.00; Rh 3.02 -0.01 3.05; Rh -0.01 3.03 -3.05; Rh -0.01 -3.03 -3.05; Rh -3.03 -0.01 3.05; Rh 4.79 0.57 1.16; Rh -0.58 -4.79 -1.16; Rh 0.57 4.80 -1.16; Rh -4.80 -0.58 1.16; Rh 1.78 3.60 2.99; Rh 3.60 1.78 -2.99; Rh -3.61 -1.79 -2.99; Rh -1.79 -3.61 2.99; Rh 0.60 -1.19 -4.89; Rh -1.19 0.60 4.89; Rh 1.19 -0.61 4.89; Rh -0.61 1.19 -4.89; Rh -0.60 4.79 2.99; Rh 4.79 -0.59 -2.99; Rh -4.80 0.60 -2.99; Rh 0.59 -4.80 2.99; Rh 1.80 2.40 -4.89; Rh 3.00 0.00 -4.90; Rh 2.40 1.80 4.90; Rh 0.00 3.00 4.90; Rh -1.82 -2.40 -4.89; Rh -2.40 -1.82 4.89; Rh -3.01 0.01 -4.90; Rh 0.00 -3.01 4.90; Rh 1.79 -3.60 -4.91; Rh -3.61 1.79 4.91; Rh 4.20 -2.40 -4.91; Rh -2.41 4.20 4.91; Rh 0.60 4.83 -4.91; Rh 4.82 0.60 4.91; Rh -0.61 -4.82 -4.91; Rh -4.83 -0.61 4.91; Rh 1.20 0.60 -6.79; Rh -0.61 -1.21 6.79; Rh 0.60 1.19 6.80; Rh -1.21 -0.60 -6.79; Rh 2.39 -1.80 -6.79; Rh -1.80 2.39 6.79; Rh 1.80 -2.41 6.79; Rh 3.00 -0.01 6.80; Rh -3.00 -0.01 6.80; Rh -2.40 1.81 -6.80; Rh 0.00 -3.00 -6.80; Rh 0.00 3.00 -6.80; Rh 1.80 3.60 6.79; Rh 3.60 1.81 -6.79; Rh -3.62 -1.80 -6.79; Rh -1.81 -3.62 6.79; Rh 4.79 -0.61 -6.80; Rh -0.61 4.80 6.80; Rh 1.20 -5.41 -6.80; Rh -5.40 1.20 6.80; Rh 0.59 -1.20 -8.69; Rh -0.60 1.20 -8.69; Rh -1.20 0.59 8.69; Rh 1.21 -0.61 8.69; Rh 1.80 2.40 -8.69; Rh -0.01 3.00 8.69; Rh 3.00 0.01 -8.69; Rh -3.01 0.01 -8.69; Rh -1.80 -2.40 -8.69; Rh -2.40 -1.81 8.69; Rh 2.40 1.80 8.69; Rh -0.01 -3.01 8.69; Rh -3.61 1.80 8.69; Rh 1.80 -3.61 -8.69; Rh -2.41 4.20 8.69; Rh -4.80 -0.61 8.69; Rh -0.61 -4.81 -8.69; Rh 4.81 0.59 8.69; Rh 0.59 4.81 -8.69; Rh 4.21 -2.41 -8.69; Rh 0.60 1.19 10.58; Rh -0.59 -1.21 10.59; Rh 1.18 0.60 -10.60; Rh -1.20 -0.59 -10.60; Rh 2.40 -1.80 -10.56; Rh -1.80 2.39 10.59; Rh 3.00 0.00 10.59; Rh -3.01 0.00 10.59; Rh 1.79 -2.41 10.59; Rh -0.01 2.99 -10.60; Rh -2.40 1.80 -10.60; Rh -0.01 -3.02 -10.60; Rh -3.61 -1.80 -10.56; Rh 1.79 3.60 10.59; Rh -1.80 -3.62 10.59; Rh 3.61 1.80 -10.60; Rh -0.59 4.80 10.59; Rh 4.81 -0.59 -10.60; Rh -5.41 1.20 10.58; Rh 1.18 -5.41 -10.60; Rh 0.61 -1.22 -12.41; Rh -1.19 0.60 12.49; Rh 1.20 -0.59 12.50; Rh -0.61 1.20 -12.66; Rh 2.98 -0.02 -12.41; Rh -1.82 -2.38 -12.41; Rh 1.82 2.42 -12.41; Rh -3.03 -0.02 -12.41; Rh -2.40 -1.81 12.46; Rh 2.39 1.79 12.50; Rh 0.00 2.98 12.50; Rh 0.00 -3.03 12.50; Rh 1.82 -3.59 -12.41; Rh -3.62 1.79 12.49; Rh 4.19 -2.38 -12.41; Rh -2.41 4.20 12.46; Rh -4.81 -0.59 12.50; Rh -0.61 -4.81 -12.66; Rh 6.62 -1.22 -12.41; Rh -1.19 6.61 12.49; Rh -0.62 -1.23 14.31; Rh -2.98 -0.02 14.31; Rh 3.03 -0.02 14.31; Rh -1.82 2.41 14.31; Rh 2.40 -1.80 -14.46; Rh 1.82 3.62 14.31; Rh -3.61 -1.80 -14.46; Rh -0.62 4.78 14.31; Rh 4.18 2.41 14.31; Rh -4.19 3.62 14.31"}, "run_times": ["relaxations with the learned potential PET-MAD, which propose the guest's sites, 4 runs (108 to 150 atoms): 52 to 366 s each on 16 vCPUs (AMD EPYC, Intel Xeon).", "r²SCAN relaxation, 4 runs (108 to 109 atoms): 135 to 233 s each on 8 vCPUs (AMD EPYC).", "r²SCAN single point, with a search for lower electronic states, in the DFT code, 6 runs (108 to 151 atoms): 35 to 118 s each on one H200.", "PBEsol stresses of the perfect crystal, for its lattice, in the DFT code (1 atoms): 6 s on 16 vCPUs (AMD EPYC).", "PBEsol single point, with a search for lower electronic states, in the DFT code, 5 runs (108 to 151 atoms): 24 to 55 s each on one H100.", "RPBE stresses of the perfect crystal, for its lattice, in the DFT code (1 atoms): 5 s on 16 vCPUs (AMD EPYC).", "RPBE single point, with a search for lower electronic states, in the DFT code, 4 runs (108 to 150 atoms): 23 to 43 s each on one H200.", "r²SCAN relaxation, 17 runs (150 to 151 atoms): 191 to 440 s each on 16 vCPUs (AMD EPYC, Intel Xeon).", "r²SCAN relaxation, 6 runs (149 to 151 atoms): 12 to 26 s each on one H100.", "r²SCAN single point, with a search for lower electronic states, in the DFT code, 4 runs (150 to 151 atoms): 1,690 to 2,220 s each on 16 vCPUs (AMD EPYC, Intel Xeon).", "r²SCAN single point, with a search for lower electronic states, in the DFT code, 3 runs (151 atoms): 75 to 154 s each on one H100.", "PBEsol single point, with a search for lower electronic states, in the DFT code, 2 runs (150 atoms): 40 to 53 s each on one H200.", "RPBE single point, with a search for lower electronic states, in the DFT code, 3 runs (151 atoms): 34 to 53 s each on one H100.", "r²SCAN relaxation, 2 runs (150 atoms): 17 to 27 s each on one H200."]}